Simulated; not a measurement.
{"title": "Pb (adatom) + Ge (top layer) → Pb (top layer) + Ge (adatom), on Si(001)-2×1, with its top layer of Ge", "sort": "incorporation of an adatom", "process": "epitaxy on Si from the vapour, or its doping, pretreatment or contamination", "equation": "Pb (adatom) + Ge (top layer) → Pb (top layer) + Ge (adatom)", "surface": "Si(001)-2×1, with its top layer of Ge: rows of dimers, eight to a cell. It is clean.", "series": [{"series": "incorporation of an adatom, as the dopant changes (crystal: Si; face: (001)-2×1; cover: none; top layers: with its top layer of Ge)", "what_changes": "the dopant", "here": "Pb"}, {"series": "incorporation of an adatom, as the top layers change (dopant: Pb; crystal: Si; face: (001)-2×1; cover: none)", "what_changes": "the top layers", "here": "with its top layer of Ge"}], "method": {"slab": "The slab has 7 atomic layers, and was built at the bulk's r²SCAN+rVV10 lattice constants. Its lowest two layers are held, as is the underside's ending of H. The top's reconstruction and cover were chosen, and weren't tested against others. For this record DFT relaxed all but the 64 held atoms of the slab's 145 (PbGe₁₆Si₉₆H₃₂), in a periodic cell of 15.37 by 15.37 Å at 90° (2.36 nm²) that is 25 Å high. Any DFT that went into making the slab beforehand, as for its lattice constants, was done in our DFT code, another plane-wave PAW code.", "dft": "Plane-wave PAW DFT in VASP 6.6.1, with a cutoff of 500 eV, the single k-point (0.25, 0.25), Gaussian smearing of 0.02 eV and a dipole correction. The PAW datasets are VASP's Ge_d, H_GW, Pb_d_GW and Si, whose projectors are applied in real space on slabs. Structures were converged on r²SCAN+rVV10's own forces, to 0.03 eV/Å unless a doubt says otherwise, by our optimiser, in which a learned potential only chooses the next point. Each energy is then a single point from a fresh start, with its total moment held at a whole number. Where a closed shell on a slab had orbitals that polarise easily, or a narrow gap, a start with opposed moments was tried too, and a triplet if that won, if the gap was narrow or, in r²SCAN+rVV10, if one atom had filled and empty levels close together. A molecule with a small gap was tried at other total moments. Other methods began from r²SCAN+rVV10's moments, and on a slab kept an open shell's total. The lowest state is given, and that search can miss a lower one. The values in HSE06-D3(BJ), rev-vdW-DF2 and RPBE are such single points on r²SCAN+rVV10's structures, and not those methods' own minima or saddles. RPBE has no dispersion term, so can put a state that dispersion binds, as it does a large adsorbed molecule, far too high. Short launches in RPBE start each run, seed its spins, and print the charges of r²SCAN+rVV10's orbitals, which they then hold still. Their energies and forces, of which VASP can warn, aren't used.", "search": "Where a state's sites or forms were searched, that was done with the potential PET-MAD (PET-MAD-S 1.6, learned from r²SCAN without spin), with D3(BJ) added. DFT relaxed the lowest few, and its lowest is given, passing over any that were seen to have split or swapped atoms. A lower form may exist."}, "known_errors": ["This sort of energy hasn't been checked against measurements. These checks, and any counts of repeated searches, are from calculations in our DFT code, another code. On our DFT code's structures for 81 cases, VASP's barriers and energies differed from that code's by a mean 0.016 eV in r²SCAN+rVV10 (1.4% of their mean size), by 0.009 eV or less in HSE06-D3(BJ) and RPBE (under 1%), and by 0.031 eV in rev-vdW-DF2 (3%). In the 38 quickest of 64 cases that were repeated whole, r²SCAN+rVV10's values differed by a median 0.013 eV (1%). But three of those searches ended with another path or site, and had values up to fourfold, or 1.5 eV, apart.", "In our DFT code, a finer k-mesh moved barriers and reaction energies by under 0.01 eV on average (under 1%), and by 0.17 eV at most.", "Energies are electronic ones, extrapolated to no smearing, with no zero-point, thermal or entropy terms and no spin–orbit coupling. They hold for this slab and coverage, and the slab's size wasn't varied for this case."], "values": [{"quantity": "incorporation energy", "definition": "The change in energy as an adatom of Pb and one Ge atom of the top layer swap roles, which is negative where that is favoured. Each adatom is in the lowest place that was found near the site, other than those in which it enters the lattice, which can be lower. No path between the two was calculated.", "eV": {"r²SCAN+rVV10": 0.35, "HSE06-D3(BJ)": 0.35, "rev-vdW-DF2": 0.33, "RPBE": 0.36}, "agreement": "The slab's 3 methods with dispersion agree on the sign, and span 0.02 eV, or 6% of r²SCAN+rVV10's value. RPBE, without dispersion, has the same sign as r²SCAN+rVV10."}], "notes": ["HSE06-D3(BJ)'s exact exchange is on VASP's coarser grid (PRECFOCK = Fast). ", "Much of that should cancel here, but HSE06-D3(BJ)'s values are less sure."], "states": {"about": "All of these are r²SCAN+rVV10's, unless a key names another method. An atom's number is its place in the cell, and a bonded neighbour is any atom within about 1.3 times the sum of the covalent radii, which at a saddle can be a mere contact. A slab's gap and edges are those of the whole thin slab at its k-points, surface states and underside included, so they aren't the material's own. Those points omit Γ, so they can overstate even the slab's gap, and serve only to compare states. The dipole is the whole cell's, and is positive where its positive end is on top. Bader's charges are left out where their basins were doubtful, and on a slab with covalent bonds between like atoms, where their signs can mislead. Hirshfeld's are on another scale, and are usually several times smaller. ", "each": [{"state": "Pb as an adatom", "formula": "PbGe₁₆Si₉₆H₃₂", "forms_relaxed_by_dft": 5, "bonded_neighbours_Å": {"Pb145": "Ge6 2.75, Ge10 2.93, Si22 2.92", "Ge11": "Si27 2.36, Si23 2.37, Ge12 2.52"}, "hirshfeld_charges_e": {"Pb145": 0.28, "Ge11": 0.09}, "gap_eV": {"r²SCAN+rVV10": 0.67, "HSE06-D3(BJ)": 1.0}, "band_edges_from_the_vacuum_eV": {"r²SCAN+rVV10": {"highest_filled": -4.98, "lowest_empty": -4.31}, "HSE06-D3(BJ)": {"highest_filled": -5.07, "lowest_empty": -4.06}}, "dipole_e_Å": 0.15, "positions_Å": "Ge6 3.13 3.87 15.09; Ge10 3.28 7.64 15.24; Ge11 8.60 7.69 14.59; Ge12 10.99 7.68 15.39; Si22 3.74 5.79 13.64; Si23 7.74 5.66 13.74; Si27 7.76 9.75 13.78; Pb145 5.01 5.50 16.25"}, {"state": "Pb in the top layer, and the Ge atom that it displaced as an adatom nearby", "formula": "PbGe₁₆Si₉₆H₃₂", "forms_relaxed_by_dft": 8, "bonded_neighbours_Å": {"Ge145": "Ge10 2.47, Ge6 2.56, Si22 2.50", "Pb11": "Si23 2.75, Si27 2.76, Ge12 2.86"}, "hirshfeld_charges_e": {"Ge145": 0.04, "Pb11": 0.11}, "gap_eV": {"r²SCAN+rVV10": 0.7, "HSE06-D3(BJ)": 1.04}, "band_edges_from_the_vacuum_eV": {"r²SCAN+rVV10": {"highest_filled": -5.07, "lowest_empty": -4.37}, "HSE06-D3(BJ)": {"highest_filled": -5.15, "lowest_empty": -4.11}}, "dipole_e_Å": 0.08, "positions_Å": "Ge6 3.21 3.91 15.20; Ge10 2.98 7.61 15.06; Pb11 8.09 7.65 15.79; Ge12 10.73 7.70 14.70; Si22 3.81 5.70 13.58; Si23 7.72 5.83 13.76; Si27 7.73 9.51 13.79; Ge145 4.57 5.94 15.95"}]}, "run_times": ["relaxations with the learned potential PET-MAD and D3(BJ), 2 runs (145 atoms): 249 to 711 s each on 8 vCPUs (AMD EPYC).", "r²SCAN+rVV10 relaxation in VASP, with the learned potential PET-MAD choosing the steps, 13 runs (145 atoms): 1,353 to 4,324 s each on 32 vCPUs (AMD EPYC, Intel Xeon).", "r²SCAN+rVV10 single point in VASP, after a rough start in RPBE, 13 runs (145 atoms): 2,220 to 4,246 s each on 32 vCPUs (AMD EPYC, Intel Xeon).", "rev-vdW-DF2 single point in VASP, after a rough start in RPBE, 2 runs (145 atoms): 1,567 to 1,763 s each on 16 vCPUs (AMD EPYC).", "RPBE single point in VASP, after a rough start in RPBE, 2 runs (145 atoms): 1,062 to 1,472 s each on 16 vCPUs (AMD EPYC).", "HSE06-D3(BJ) single point in VASP, after a rough start in RPBE, 2 runs (145 atoms): 2,675 to 3,421 s each on 32 vCPUs (AMD EPYC)."]}